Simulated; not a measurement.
{"material": "amorphous Al₄₆Si₄₄Ti₁₀ oxide", "family": "silicate, aluminate and oxynitride glasses", "design": {"Al": 46, "Mg": 0, "Sr": 0, "La": 0, "Y": 0, "Sc": 0, "Ta": 0, "Ti": 10, "nitrogen": 0}, "nominal_atomic_percent": {"Al": 16.61, "Si": 15.88, "Ti": 3.61, "O": 63.9}, "method": "One small cell of this glass, which a learned potential quenched from the melt. r²SCAN in the DFT code relaxed the atoms without spin, in a cell whose volume the potential had set, and HSE06 was run on the result. A gap lies between a cell's highest filled and lowest empty levels at Γ, so tail and defect states count. The formation energy is from the elements' crystals and O₂ and N₂ molecules, with no correction. The quench is many orders of magnitude faster than any real melt's, and the glass has no hydrogen or pores, so a deposited film may be denser or lighter. This composition may crystallise or unmix when it is really melted.", "check_against_measurements": "None of these values has been checked against measurements.", "atoms_in_the_cell": {"Al": 12, "O": 50, "Si": 13, "Ti": 3}, "shows_crystalline_order": false, "formation_energy_ev_per_atom": -3.004, "r2scan_gap_ev": 3.999, "hse06_gap_ev": 5.315, "relaxation": {"converged": true, "steps": 13, "energy_change_ev": -0.139, "largest_force_left_ev_per_angstrom": 0.047}, "structure_from_the_learned_potential": {"cubic_cell_side_angstrom": 10.248, "positions_angstrom": {"Al": [[6.099, 6.883, 9.636], [9.023, 5.64, 8.669], [0.701, 4.369, 0.402], [6.833, 1.812, 7.505], [0.276, 3.394, 3.406], [9.844, 2.755, 7.019], [8.715, 1.505, 4.924], [8.432, 3.829, 1.023], [3.425, 6.652, 8.199], [6.075, 4.749, 8.093], [5.97, 0.335, 5.417], [6.628, 2.176, 10.237]], "O": [[1.218, 3.328, 6.815], [3.744, 7.39, 6.681], [2.339, 7.745, 4.314], [6.911, 5.252, 3.048], [5.441, 1.846, 6.316], [1.311, 5.919, 0.718], [2.192, 5.442, 8.183], [0.297, 6.345, 5.282], [9.942, 3.995, 1.882], [3.515, 1.897, 2.584], [5.267, 1.521, 0.715], [3.652, 3.275, 7.517], [9.328, 4.34, 9.83], [6.452, 3.123, 8.687], [10.12, 1.759, 8.496], [7.203, 0.868, 9.081], [7.3, 0.721, 4.405], [9.65, 1.762, 3.286], [1.443, 0.014, 8.765], [1.105, 8.578, 0.666], [1.921, 3.781, 3.214], [5.745, 6.415, 1.019], [9.389, 7.238, 1.607], [4.639, 9.616, 4.971], [2.724, 1.195, 0.031], [7.627, 7.857, 3.368], [7.944, 6.049, 5.278], [10.118, 1.068, 5.963], [5.7, 4.45, 6.432], [9.327, 4.788, 7.15], [9.59, 3.909, 4.776], [3.951, 3.335, 4.759], [3.709, 9.698, 1.418], [4.435, 4.387, 2.352], [8.162, 2.373, 6.495], [9.897, 6.998, 9.253], [6.669, 10.098, 6.979], [8.899, 9.348, 8.062], [3.313, 7.98, 9.314], [0.827, 8.743, 6.306], [4.895, 5.881, 8.759], [8.838, 9.83, 1.952], [7.309, 5.859, 8.746], [8.149, 2.044, 1.075], [6.678, 3.949, 0.907], [0.354, 1.353, 0.817], [1.634, 3.254, 9.493], [10.121, 8.552, 3.852], [5.461, 6.888, 4.457], [6.572, 8.484, 9.212]], "Si": [[1.127, 1.503, 9.6], [7.33, 9.615, 8.397], [4.638, 3.281, 6.194], [0.856, 7.84, 4.94], [3.465, 3.389, 3.222], [5.83, 5.044, 1.83], [3.859, 1.064, 1.253], [2.191, 3.876, 7.933], [0.322, 7.175, 0.461], [6.972, 6.541, 4.067], [9.35, 5.309, 5.588], [9.001, 8.379, 2.695], [9.312, 1.1, 1.779]], "Ti": [[4.042, 7.922, 5.042], [2.598, 9.287, 10.222], [0.16, 10.073, 7.352]]}}, "structure_relaxed_by_dft": {"cubic_cell_side_angstrom": 10.248, "positions_angstrom": {"Al": [[6.061, 6.92, 9.633], [9.016, 5.679, 8.699], [0.689, 4.36, 0.457], [6.819, 1.813, 7.481], [0.303, 3.371, 3.42], [9.854, 2.689, 7.045], [8.709, 1.439, 4.961], [8.393, 3.898, 1.098], [3.409, 6.675, 8.141], [6.072, 4.786, 8.065], [5.942, 0.292, 5.41], [6.629, 2.224, 10.205]], "O": [[1.202, 3.32, 6.87], [3.765, 7.305, 6.574], [2.315, 7.784, 4.273], [7.005, 5.236, 2.915], [5.425, 1.854, 6.273], [1.32, 5.907, 0.751], [2.181, 5.447, 8.197], [0.31, 6.371, 5.285], [9.913, 4.027, 1.94], [3.686, 1.795, 2.669], [5.209, 1.601, 0.591], [3.645, 3.289, 7.538], [9.308, 4.391, 9.893], [6.45, 3.144, 8.635], [10.115, 1.719, 8.526], [7.236, 0.905, 9.082], [7.297, 0.676, 4.427], [9.64, 1.757, 3.323], [1.457, 0.024, 8.821], [1.171, 8.56, 0.729], [1.952, 3.647, 3.062], [5.677, 6.434, 1.01], [9.422, 7.26, 1.642], [4.657, 9.523, 4.952], [2.661, 1.181, 0.155], [7.608, 7.857, 3.348], [7.964, 6.006, 5.195], [10.117, 1.04, 6.008], [5.669, 4.466, 6.415], [9.308, 4.852, 7.166], [9.683, 3.914, 4.82], [3.87, 3.368, 4.787], [3.827, 9.665, 1.325], [4.477, 4.339, 2.368], [8.167, 2.378, 6.488], [9.908, 7.023, 9.299], [6.663, 10.142, 6.999], [8.888, 9.364, 8.05], [3.31, 8.05, 9.209], [0.835, 8.733, 6.335], [4.88, 5.913, 8.731], [8.818, 9.842, 1.961], [7.295, 5.893, 8.761], [8.102, 2.096, 1.146], [6.652, 3.994, 0.812], [0.293, 1.374, 0.839], [1.616, 3.251, 9.529], [10.075, 8.596, 3.902], [5.455, 6.775, 4.341], [6.56, 8.522, 9.222]], "Si": [[1.117, 1.498, 9.649], [7.323, 9.647, 8.413], [4.613, 3.285, 6.201], [0.858, 7.871, 4.94], [3.512, 3.315, 3.214], [5.814, 5.049, 1.783], [3.906, 1.034, 1.257], [2.187, 3.88, 7.968], [0.358, 7.178, 0.499], [6.987, 6.498, 3.99], [9.377, 5.32, 5.599], [8.992, 8.395, 2.717], [9.267, 1.123, 1.807]], "Ti": [[4.049, 7.848, 4.946], [2.611, 9.29, 10.208], [0.172, 10.046, 7.392]]}}, "run_times": ["a learned potential's quench at 7 K/ps in LAMMPS, 4 melts to a run, 4 runs (399 atoms): 3,290 to 4,289 s each on 4 vCPUs (AMD EPYC).", "a learned potential's quench of 6 small cells in LAMMPS (83 atoms): 273 s on 4 vCPUs (AMD EPYC).", "r²SCAN relaxation, 6 runs (78 to 83 atoms): 34 to 108 s each on 16 vCPUs (Intel Xeon).", "r²SCAN single point, 6 runs (78 to 83 atoms): 7 to 18 s each on 16 vCPUs (Intel Xeon).", "HSE06 single point, 6 runs (78 to 83 atoms): 26 to 40 s each on 16 vCPUs (Intel Xeon)."]}